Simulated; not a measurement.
{"material": "amorphous As₅₀Ga₅Se₂₃.₄S₂₁.₆", "family": "chalcogenide glasses", "design": {"Ge": 0, "As": 50, "Sb": 0, "Si": 0, "Ga": 5, "chalcogens": {"Se": 52, "S": 48}}, "nominal_atomic_percent": {"As": 50, "Ga": 5, "Se": 23.4, "S": 21.6}, "method": "One small cell of this glass, which a learned potential quenched from the melt. r²SCAN-D3 in the DFT code relaxed the atoms without spin, in a cell whose volume the potential had set, and HSE06 was run on the result. A gap lies between a cell's highest filled and lowest empty levels at Γ. The gap without tail states leaves about four orbitals per hundred atoms out of each band. The formation energy is from the elements' crystals, with no correction. The quench is many orders of magnitude faster than any real melt's, and the glass has no hydrogen or pores, so a deposited film may be denser or lighter. This composition may crystallise or unmix when it is really melted. In tests r²SCAN-D3 lowered the potential's resting cells by 20 to 75 meV/atom, so the potential's structures are approximate.", "check_against_measurements": "None of these values has been checked against measurements.", "atoms_in_the_cell": {"As": 40, "Ga": 4, "S": 17, "Se": 19}, "shows_crystalline_order": false, "formation_energy_ev_per_atom": -0.071, "r2scan_gap_ev": 0.586, "r2scan_gap_without_tail_states_ev": 1.772, "hse06_gap_ev": 0.904, "hse06_gap_without_tail_states_ev": 2.243, "relaxation": {"converged": true, "steps": 15, "energy_change_ev": -1.93, "largest_force_left_ev_per_angstrom": 0.047}, "structure_from_the_learned_potential": {"cubic_cell_side_angstrom": 13.025, "positions_angstrom": {"As": [[10.891, 4.623, 4.412], [4.259, 2.066, 1.135], [6.366, 12.695, 3.218], [11.936, 10.261, 9.063], [4.419, 7.903, 7.648], [1.995, 12.561, 0.984], [4.113, 2.488, 3.566], [7.072, 5.942, 7.082], [10.947, 5.756, 6.669], [11.003, 8.055, 9.702], [1.552, 4.125, 7.391], [1.031, 3.467, 10.577], [7.107, 9.982, 0.331], [10.0, 9.361, 11.591], [9.015, 8.326, 8.232], [2.166, 8.539, 8.577], [9.558, 10.751, 8.36], [4.834, 3.935, 8.295], [5.042, 7.318, 12.703], [6.454, 2.568, 11.014], [0.82, 10.356, 1.552], [0.474, 9.508, 12.216], [10.503, 6.882, 1.785], [1.957, 7.171, 5.301], [1.036, 3.71, 0.042], [3.429, 4.267, 0.184], [0.198, 6.041, 12.765], [4.972, 12.269, 11.052], [5.593, 11.461, 8.684], [2.639, 0.668, 4.578], [0.425, 5.87, 10.3], [10.155, 0.724, 5.488], [5.246, 6.738, 2.095], [4.601, 9.619, 0.547], [9.004, 11.555, 5.113], [12.477, 5.893, 2.935], [6.581, 2.097, 3.636], [2.887, 10.481, 5.994], [11.759, 11.077, 11.415], [8.659, 11.911, 2.664]], "Ga": [[11.976, 1.585, 8.752], [1.639, 12.859, 10.7], [8.603, 2.752, 8.705], [12.135, 12.762, 3.267]], "S": [[7.921, 9.707, 2.405], [0.458, 12.91, 8.752], [5.564, 4.471, 6.238], [0.541, 0.457, 12.613], [11.899, 2.934, 10.562], [4.439, 8.792, 2.63], [11.746, 10.998, 1.887], [4.791, 9.263, 5.886], [8.942, 4.451, 7.074], [0.743, 7.383, 7.226], [6.31, 2.1, 8.625], [8.594, 10.731, 10.412], [3.376, 11.658, 4.025], [1.13, 0.898, 2.729], [3.036, 2.466, 7.458], [3.648, 0.973, 10.652], [9.811, 0.837, 8.414]], "Se": [[7.386, 7.709, 12.536], [12.171, 12.421, 5.627], [10.322, 1.349, 3.105], [12.548, 2.949, 6.831], [10.848, 5.515, 12.837], [0.094, 7.95, 3.938], [6.438, 5.714, 9.356], [5.385, 9.182, 9.469], [1.747, 4.79, 5.065], [3.156, 5.531, 2.206], [2.317, 10.564, 11.152], [6.556, 2.819, 1.332], [7.048, 0.331, 11.613], [9.041, 5.524, 3.169], [2.609, 6.825, 10.248], [8.696, 3.368, 10.994], [6.81, 12.371, 5.558], [10.045, 7.933, 6.127], [3.509, 12.11, 7.687]]}}, "structure_relaxed_by_dft": {"cubic_cell_side_angstrom": 13.025, "positions_angstrom": {"As": [[10.744, 4.649, 4.516], [4.33, 2.01, 0.946], [6.371, 12.736, 2.655], [12.035, 10.427, 9.132], [4.651, 8.136, 7.746], [1.989, 12.462, 0.665], [4.069, 2.427, 3.364], [6.922, 6.242, 7.521], [10.823, 5.594, 6.855], [11.112, 8.146, 10.437], [1.597, 4.043, 7.203], [0.991, 3.393, 10.499], [7.017, 9.765, 0.846], [9.889, 9.449, 12.049], [9.304, 8.324, 8.706], [2.291, 8.49, 8.753], [9.58, 10.787, 8.683], [4.69, 3.868, 8.34], [5.482, 6.752, 13.006], [6.458, 2.786, 11.066], [1.004, 10.306, 1.554], [0.735, 9.349, 12.277], [10.638, 6.953, 1.873], [1.918, 7.317, 5.347], [0.84, 3.424, 12.971], [3.247, 3.95, 12.888], [0.207, 5.869, 12.84], [4.975, 12.37, 10.837], [5.697, 11.769, 8.451], [2.534, 0.617, 4.298], [0.494, 5.819, 10.341], [10.007, 1.174, 5.019], [5.245, 6.042, 2.349], [4.603, 8.963, 0.83], [8.661, 12.121, 5.215], [12.499, 5.743, 3.07], [6.57, 2.014, 3.4], [2.949, 10.535, 5.927], [11.937, 10.845, 11.593], [8.672, 11.723, 2.765]], "Ga": [[11.918, 1.607, 8.44], [1.626, 12.742, 10.506], [8.662, 2.91, 8.69], [12.035, 12.842, 2.972]], "S": [[7.573, 9.698, 3.007], [0.202, 12.679, 8.704], [5.472, 4.811, 6.472], [0.318, 0.189, 12.373], [11.845, 2.878, 10.283], [4.45, 8.187, 2.912], [11.895, 10.91, 1.787], [4.886, 9.428, 5.916], [8.712, 4.558, 7.026], [0.84, 7.506, 7.334], [6.341, 2.23, 8.691], [8.7, 10.879, 10.765], [3.38, 11.59, 3.908], [1.119, 0.821, 2.465], [3.245, 2.506, 7.098], [3.488, 1.041, 10.529], [9.751, 1.037, 8.048]], "Se": [[7.775, 7.61, 0.035], [11.685, 12.441, 5.313], [10.367, 1.453, 2.571], [12.833, 2.649, 6.439], [10.859, 5.531, 12.902], [0.003, 7.876, 3.968], [6.434, 5.909, 9.73], [5.859, 9.456, 9.329], [1.933, 4.937, 4.955], [2.984, 5.505, 1.662], [2.574, 10.63, 11.35], [6.322, 3.356, 1.101], [6.874, 0.494, 11.69], [9.036, 5.878, 3.314], [2.759, 6.597, 10.273], [8.769, 3.365, 11.026], [6.276, 12.879, 5.094], [10.206, 7.893, 6.518], [3.415, 12.063, 7.758]]}}, "run_times": ["a learned potential's quench at 0.5 K/ps in LAMMPS, 4 melts to a run, 4 runs (400 to 401 atoms): 10,432 to 10,639 s each on 4 vCPUs (AMD EPYC).", "a learned potential's quench of 6 small cells in LAMMPS (80 atoms): 323 s on 4 vCPUs (AMD EPYC).", "r²SCAN-D3 relaxation, 6 runs (79 to 80 atoms): 113 to 372 s each on 16 vCPUs (AMD EPYC, Intel Xeon).", "r²SCAN-D3 single point, 6 runs (79 to 80 atoms): 8 to 22 s each on 16 vCPUs (AMD EPYC).", "HSE06 single point, 6 runs (79 to 80 atoms): 31 to 44 s each on 16 vCPUs (AMD EPYC)."]}